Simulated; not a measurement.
{"material": "Pnnm InS(010) on Cmcm SnSe(111)", "family": "junctions of semiconductors and insulators", "design": {"substrate": "SnSe Cmcm", "film": "InS", "fit": 1}, "method": "One abrupt interface between two stoichiometric slabs in vacuum, at 0 K, with the film strained to the substrate. Indices are on the axes of each space group's standard setting. Each crystal was relaxed beforehand in r²SCAN+rVV10 in VASP. The learned potential PET-MAD ranked its faces and endings, and with D3 chose the arrangement, and but for magnetic metals and some other magnets set the film's thinning and inner displacements and each slab's far face, which DFT holds as they are. r²SCAN+rVV10 in our DFT code (PAW, 480 eV, dipole correction) relaxed up to 6 Å on each side of the interface, and the same atoms of each slab alone, for up to three pairs of endings. The values are those of the pair with the highest work of separation less the cost of its two cuts, which is the potential's less what the bare slabs gain in DFT. Band edges are those of the unstrained bulk crystals in HSE06, plus any spin–orbit shift from r²SCAN in VASP, lined up by the atoms' potentials in each slab's middle, and followed to the interface along any field there.", "check_against_measurements": {"summary": "The valence offsets were compared with published measurements on 103 pairs, whatever face was measured, and the conduction offsets on 40, many of them derived from measured gaps. They were 0.91 and 0.93 eV off (root mean square). Half of the valence offsets were within 0.38 eV, but 19 missed by over 1 eV, and the worst by 3.9 eV. Sorted afterwards, those with a face that is said to be made neutral by a partly filled plane, or with a warning of a field, did no better than predicting no change, and those with a gap of over 6 eV were about 1.2 eV off. The work and the dipole are unchecked. About a fifth of the library was added after this comparison: most of its magnets, ordered alloys and semimetals, every crystal of over 24 atoms, and those with Pr, Nd or a noble gas.", "properties": {"valence offset": {"bar": "missed, with a mean error in a change of 0.92 eV, against a bar of 0.35 and 1.76 for predicting no change", "least_change_taken_as_resolved": "0.95 eV"}, "conduction offset": {"bar": "missed, with a mean error in a change of 0.70 eV, against a bar of 0.35 and 1.42 for predicting no change", "least_change_taken_as_resolved": "0.95 eV"}}}, "known_limit": "Our DFT code often warns that a k-mesh, which is shifted off Γ, lacks the crystal's symmetry. For 107 bulk crystals with that warning, the HSE06 gaps were within 0.1 eV of VASP's. Its effect on the slabs is untested.", "warnings": ["Nothing tests how far the two crystals would react in time, or whether this interface could be grown. Other faces, endings or oxygen contents can give very different values."], "caution": "Some of these results are doubtful; see the notes after them.", "substrate": {"formula": "SnSe", "space_group": "Cmcm", "lattice_lengths_A": [4.255, 11.738, 4.228], "face": "(111)", "cells_in_the_ending": 1, "outer_planes_before_relaxing": "SnSe, SnSe at 0.7 Å, SnSe at 2.9 Å", "on_the_relaxed_bare_face": "each element's outermost atom lies at a depth of 0.0 Å for Se and 0.0 Å for Sn", "hse06_gap_eV": 0.49, "r2scan_rvv10_gap_without_spin_orbit_coupling_eV": 0.32, "spin_orbit_coupling_included": true, "bare_ionisation_energy_eV": 4.6, "bare_electron_affinity_eV": 4.11}, "film": {"formula": "InS", "space_group": "Pnnm", "lattice_lengths_A": [4.488, 10.7, 3.954], "face": "(010)", "cells_in_the_ending": 1, "outer_planes_before_relaxing": "S, In at 0.4 Å, In at 2.9 Å", "on_the_relaxed_bare_face": "each element's outermost atom lies at a depth of 0.0 Å for S and 1.0 Å for In", "note": "The lattice lengths are the unstrained crystal's, and the bare levels the strained film's.", "hse06_gap_eV": 1.89, "r2scan_rvv10_gap_without_spin_orbit_coupling_eV": 1.48, "spin_orbit_coupling_included": true, "bare_ionisation_energy_eV": 6.86, "bare_electron_affinity_eV": 4.97}, "fit": "6 cells of InS(010) on 3 of SnSe(111), with [10-1] along [10-1], in 109.0 Å² and 216 atoms; the film is strained by +3.6% and −1.2% in the plane and −0.1% along its normal", "values": {"valence_offset_eV": -0.9, "conduction_offset_eV": 0.5, "work_of_separation_J_per_m2": 1.01, "shortest_distance_across_A": 2.55, "interface_dipole_eV": 1.35, "alignment": "straddling (type I), with the lower conduction edge in SnSe and the higher valence edge in SnSe"}, "standard_errors": {}, "definitions": {"valence_offset_eV": "The film's valence edge less the substrate's.", "conduction_offset_eV": "The film's conduction edge less the substrate's.", "work_of_separation_J_per_m2": "The energy to part the interface into two relaxed slabs, with the film still strained.", "shortest_distance_across_A": "The shortest distance between an atom of the substrate and one of the film.", "interface_dipole_eV": "How far joining raises the film's levels against the substrate's, from where a common vacuum level puts them."}, "search": ["the learned potential PET-MAD, with D3's dispersion, relaxed 32 placings, and has a work of separation of 1.00 J/m² for this one", "SnSe ends, before relaxing and in one cell of its face, in SnSe, SnSe at 0.7 Å, SnSe at 2.9 Å", "InS ends, before relaxing and in one cell of its face, in S, In at 0.4 Å, In at 2.9 Å"], "other_endings": [], "bonding": "shortest distance across 2.55 Å (S–Sn, the film's atom first); contacts within 1.17 times their covalent radii and 0.7 Å of both atoms' shortest: S–Sn 5.5 per nm² at 2.55–2.61 Å, In–Se 5.5 per nm² at 2.64–2.69 Å", "structure": {"cell_A": [[5.999, 0.0, 0.0], [1.471, 18.172, 0.0], [0.0, 0.0, 64.0]], "symbols": "Sn Se Se Sn Sn Se Se Sn Sn Se Se Sn Sn Se Se Sn Sn Se Se Sn Sn Se Se Sn Sn Se Se Sn Sn Se Se Sn Sn Se Se Sn Sn Se Se Sn Sn Se Se Sn Sn Se Se Sn Sn Se Se Sn Sn Se Se Sn Sn Se Se Sn Sn Se Se Sn Sn Se Se Sn Sn Se Se Sn Sn Se Se Sn Sn Se Se Sn Sn Se Se Sn Sn Se Se Sn Sn Se Se Sn Sn Se Se Sn S In In S S In In S S In In S S In In S S In In S S In In S S In In S S In In S S In In S S In In S S In In S S In In S S In In S S In In S S In In S S In In S S In In S S In In S S In In S S In In S S In In S S In In S S In In S S In In S S In In S S In In S S In In S S In In S S In In S S In In S", "substrate_atoms": 96, "positions_from_the_learned_potential_A": [[5.21, 0.57, 7.79], [2.04, 0.82, 7.74], [5.11, 3.26, 8.32], [1.93, 3.4, 8.42], [0.67, 6.08, 10.44], [5.02, 0.23, 10.55], [2.01, 2.63, 11.13], [5.13, 2.95, 11.1], [3.65, 5.31, 13.48], [0.65, 5.55, 13.54], [5.16, 1.88, 14.15], [2.16, 2.11, 14.21], [0.67, 4.57, 16.38], [3.67, 4.81, 16.45], [2.18, 1.13, 17.05], [5.18, 1.37, 17.12], [3.69, 3.83, 19.29], [0.69, 4.06, 19.35], [5.2, 0.39, 19.96], [2.2, 0.63, 20.02], [0.71, 3.08, 22.2], [3.71, 3.32, 22.26], [0.71, 5.71, 22.87], [3.71, 5.94, 22.93], [3.53, 2.46, 24.91], [0.79, 2.58, 25.08], [3.79, 5.05, 25.6], [0.55, 5.18, 25.64], [0.18, 0.83, 28.5], [3.43, 1.07, 28.91], [0.67, 4.18, 28.92], [3.47, 3.88, 28.68], [3.7, 6.63, 7.79], [6.53, 6.88, 7.74], [3.6, 9.32, 8.32], [6.42, 9.46, 8.42], [5.16, 12.14, 10.44], [3.51, 6.29, 10.55], [6.5, 8.69, 11.13], [3.62, 9.01, 11.1], [2.14, 11.37, 13.48], [5.14, 11.61, 13.54], [3.65, 7.93, 14.15], [6.65, 8.17, 14.21], [5.16, 10.63, 16.38], [2.16, 10.86, 16.45], [0.67, 7.19, 17.05], [3.67, 7.43, 17.12], [2.18, 9.88, 19.29], [5.18, 10.12, 19.35], [3.69, 6.45, 19.96], [0.69, 6.69, 20.02], [5.2, 9.14, 22.2], [2.2, 9.38, 22.26], [5.2, 11.76, 22.87], [2.2, 12.0, 22.93], [2.03, 8.52, 24.95], [5.31, 8.66, 25.1], [2.31, 11.1, 25.64], [5.04, 11.29, 25.7], [0.7, 6.97, 28.58], [3.91, 7.15, 28.92], [1.19, 10.21, 28.95], [3.92, 9.91, 28.63], [2.19, 12.68, 7.79], [5.02, 12.94, 7.74], [2.09, 15.38, 8.32], [4.91, 15.52, 8.42], [2.18, 0.02, 10.44], [2.0, 12.34, 10.55], [4.99, 14.75, 11.13], [2.11, 15.07, 11.1], [6.63, 17.43, 13.48], [3.63, 17.66, 13.54], [2.14, 13.99, 14.15], [5.14, 14.23, 14.21], [3.65, 16.68, 16.38], [6.65, 16.92, 16.45], [5.16, 13.25, 17.05], [2.16, 13.49, 17.12], [6.67, 15.94, 19.29], [3.67, 16.18, 19.35], [2.18, 12.51, 19.96], [5.18, 12.74, 20.02], [3.69, 15.2, 22.2], [6.69, 15.44, 22.26], [3.69, 17.82, 22.87], [6.69, 18.06, 22.93], [6.88, 14.58, 24.99], [3.61, 14.71, 25.11], [6.63, 17.17, 25.64], [3.9, 17.32, 25.7], [1.2, 12.98, 28.52], [4.38, 13.2, 28.93], [1.62, 16.23, 28.96], [4.38, 15.95, 28.65], [6.01, 0.56, 56.26], [2.12, 16.54, 55.31], [2.9, 0.51, 52.86], [0.38, 0.98, 52.53], [1.61, 16.13, 50.44], [5.91, 0.52, 50.08], [0.68, 1.3, 47.52], [3.2, 0.84, 47.16], [0.2, 0.84, 45.09], [1.9, 16.45, 44.74], [2.91, 0.51, 42.18], [0.39, 0.98, 41.82], [1.61, 16.13, 39.75], [5.91, 0.52, 39.4], [0.68, 1.3, 36.83], [3.2, 0.84, 36.48], [0.2, 0.83, 34.4], [1.91, 16.46, 34.06], [2.9, 0.6, 31.46], [0.38, 1.07, 31.11], [3.26, 3.58, 56.26], [3.89, 1.4, 55.31], [6.15, 3.54, 52.86], [3.63, 4.01, 52.53], [3.38, 0.98, 50.44], [3.15, 3.54, 50.08], [3.92, 4.33, 47.52], [0.44, 3.86, 47.16], [3.44, 3.87, 45.09], [3.68, 1.31, 44.74], [6.15, 3.54, 42.18], [3.63, 4.01, 41.82], [3.38, 0.98, 39.75], [3.15, 3.54, 39.4], [3.92, 4.33, 36.83], [0.44, 3.86, 36.48], [3.45, 3.85, 34.42], [3.68, 1.3, 34.04], [6.16, 3.61, 31.47], [3.63, 4.1, 31.24], [6.5, 6.61, 56.26], [1.14, 4.43, 55.31], [3.39, 6.56, 52.86], [0.87, 7.04, 52.53], [0.63, 4.01, 50.44], [6.4, 6.57, 50.08], [1.17, 7.36, 47.52], [3.69, 6.89, 47.16], [0.69, 6.89, 45.09], [0.92, 4.33, 44.74], [3.4, 6.57, 42.18], [0.88, 7.04, 41.82], [0.63, 4.01, 39.75], [6.4, 6.57, 39.4], [1.17, 7.36, 36.83], [3.69, 6.89, 36.48], [0.7, 6.89, 34.41], [0.93, 4.33, 34.05], [3.42, 6.67, 31.48], [0.89, 7.15, 31.15], [3.75, 9.64, 56.26], [4.38, 7.46, 55.31], [6.64, 9.59, 52.86], [4.12, 10.07, 52.53], [3.87, 7.04, 50.44], [3.64, 9.6, 50.08], [4.41, 10.39, 47.52], [0.93, 9.92, 47.16], [3.93, 9.92, 45.09], [4.17, 7.36, 44.74], [6.64, 9.6, 42.18], [4.12, 10.07, 41.82], [3.87, 7.04, 39.75], [3.64, 9.6, 39.4], [4.41, 10.39, 36.83], [0.93, 9.92, 36.48], [3.94, 9.93, 34.41], [4.19, 7.38, 34.06], [6.67, 9.7, 31.48], [4.13, 10.15, 31.17], [6.99, 12.67, 56.26], [1.63, 10.48, 55.31], [3.88, 12.62, 52.86], [1.36, 13.1, 52.53], [1.12, 10.07, 50.44], [6.89, 12.63, 50.08], [1.66, 13.42, 47.52], [4.18, 12.95, 47.16], [1.18, 12.95, 45.09], [1.41, 10.39, 44.74], [3.89, 12.63, 42.18], [1.37, 13.1, 41.82], [1.12, 10.07, 39.75], [6.89, 12.63, 39.4], [1.66, 13.42, 36.83], [4.18, 12.95, 36.48], [1.18, 12.95, 34.41], [1.42, 10.4, 34.06], [3.88, 12.72, 31.48], [1.35, 13.17, 31.11], [4.24, 15.7, 56.26], [4.87, 13.51, 55.31], [7.13, 15.65, 52.86], [4.61, 16.12, 52.53], [4.36, 13.1, 50.44], [4.13, 15.66, 50.08], [4.9, 16.45, 47.52], [1.42, 15.98, 47.16], [4.42, 15.98, 45.09], [4.66, 13.42, 44.74], [7.13, 15.66, 42.18], [4.61, 16.13, 41.82], [4.36, 13.1, 39.75], [4.13, 15.66, 39.4], [4.9, 16.45, 36.83], [1.42, 15.98, 36.48], [4.42, 15.97, 34.41], [4.66, 13.42, 34.05], [7.14, 15.72, 31.5], [4.6, 16.19, 31.18]], "relaxed_positions_A": [[5.21, 0.57, 7.79], [2.04, 0.82, 7.74], [5.11, 3.26, 8.32], [1.93, 3.4, 8.42], [0.67, 6.08, 10.44], [5.02, 0.23, 10.55], [2.01, 2.63, 11.13], [5.13, 2.95, 11.1], [3.65, 5.31, 13.48], [0.65, 5.55, 13.54], [5.16, 1.88, 14.15], [2.16, 2.11, 14.21], [0.67, 4.57, 16.38], [3.67, 4.81, 16.45], [2.18, 1.13, 17.05], [5.18, 1.37, 17.12], [3.69, 3.83, 19.29], [0.69, 4.06, 19.35], [5.2, 0.39, 19.96], [2.2, 0.63, 20.02], [0.71, 3.08, 22.2], [3.71, 3.32, 22.26], [0.71, 5.71, 22.87], [3.71, 5.94, 22.93], [3.53, 2.45, 24.93], [0.77, 2.55, 25.06], [3.76, 5.04, 25.6], [0.53, 5.15, 25.64], [0.18, 0.83, 28.51], [3.43, 1.07, 28.93], [0.67, 4.17, 28.93], [3.46, 3.87, 28.68], [3.7, 6.63, 7.79], [6.53, 6.88, 7.74], [3.6, 9.32, 8.32], [6.42, 9.46, 8.42], [5.16, 12.14, 10.44], [3.51, 6.29, 10.55], [6.5, 8.69, 11.13], [3.62, 9.01, 11.1], [2.14, 11.37, 13.48], [5.14, 11.61, 13.54], [3.65, 7.93, 14.15], [6.65, 8.17, 14.21], [5.16, 10.63, 16.38], [2.16, 10.86, 16.45], [0.67, 7.19, 17.05], [3.67, 7.43, 17.12], [2.18, 9.88, 19.29], [5.18, 10.12, 19.35], [3.69, 6.45, 19.96], [0.69, 6.69, 20.02], [5.2, 9.14, 22.2], [2.2, 9.38, 22.26], [5.2, 11.76, 22.87], [2.2, 12.0, 22.93], [2.03, 8.5, 24.96], [5.28, 8.63, 25.08], [2.27, 11.09, 25.62], [5.02, 11.25, 25.72], [0.7, 6.97, 28.59], [3.92, 7.15, 28.94], [1.19, 10.21, 28.96], [3.92, 9.9, 28.63], [2.19, 12.68, 7.79], [5.02, 12.94, 7.74], [2.09, 15.38, 8.32], [4.91, 15.52, 8.42], [2.18, 0.02, 10.44], [2.0, 12.34, 10.55], [4.99, 14.75, 11.13], [2.11, 15.07, 11.1], [6.63, 17.43, 13.48], [3.63, 17.66, 13.54], [2.14, 13.99, 14.15], [5.14, 14.23, 14.21], [3.65, 16.68, 16.38], [6.65, 16.92, 16.45], [5.16, 13.25, 17.05], [2.16, 13.49, 17.12], [6.67, 15.94, 19.29], [3.67, 16.18, 19.35], [2.18, 12.51, 19.96], [5.18, 12.74, 20.02], [3.69, 15.2, 22.2], [6.69, 15.44, 22.26], [3.69, 17.82, 22.87], [6.69, 18.06, 22.93], [6.88, 14.56, 24.98], [3.63, 14.68, 25.09], [6.65, 17.15, 25.63], [3.9, 17.28, 25.73], [1.2, 12.99, 28.54], [4.38, 13.21, 28.94], [1.62, 16.23, 28.99], [4.37, 15.95, 28.65], [6.03, 0.57, 56.28], [2.14, 16.56, 55.33], [2.92, 0.52, 52.88], [0.4, 1.0, 52.55], [1.63, 16.14, 50.46], [5.93, 0.53, 50.1], [0.7, 1.32, 47.54], [3.22, 0.85, 47.18], [0.22, 0.85, 45.11], [1.92, 16.47, 44.76], [2.93, 0.53, 42.2], [0.41, 1.0, 41.84], [1.63, 16.14, 39.77], [5.93, 0.53, 39.42], [0.7, 1.32, 36.85], [3.22, 0.85, 36.5], [0.22, 0.85, 34.42], [1.92, 16.47, 34.08], [2.89, 0.59, 31.49], [0.38, 1.06, 31.11], [3.27, 3.6, 56.28], [3.91, 1.41, 55.33], [6.17, 3.55, 52.88], [3.65, 4.03, 52.55], [3.4, 1.0, 50.46], [3.17, 3.56, 50.1], [3.94, 4.35, 47.54], [0.46, 3.88, 47.18], [3.46, 3.88, 45.11], [3.69, 1.32, 44.76], [6.17, 3.56, 42.2], [3.65, 4.03, 41.84], [3.4, 1.0, 39.77], [3.17, 3.56, 39.42], [3.94, 4.35, 36.85], [0.46, 3.88, 36.5], [3.47, 3.88, 34.43], [3.69, 1.32, 34.07], [6.15, 3.6, 31.5], [3.61, 4.08, 31.23], [6.52, 6.63, 56.28], [1.16, 4.44, 55.33], [3.41, 6.58, 52.88], [0.89, 7.05, 52.55], [0.65, 4.03, 50.46], [6.42, 6.59, 50.1], [1.19, 7.38, 47.54], [3.71, 6.91, 47.18], [0.71, 6.91, 45.11], [0.94, 4.35, 44.76], [3.42, 6.59, 42.2], [0.9, 7.06, 41.84], [0.65, 4.03, 39.77], [6.42, 6.59, 39.42], [1.19, 7.38, 36.85], [3.71, 6.91, 36.5], [0.72, 6.91, 34.42], [0.95, 4.35, 34.07], [3.4, 6.66, 31.51], [0.88, 7.13, 31.16], [3.77, 9.66, 56.28], [4.4, 7.47, 55.33], [6.66, 9.61, 52.88], [4.14, 10.08, 52.55], [3.89, 7.06, 50.46], [3.66, 9.62, 50.1], [4.43, 10.41, 47.54], [0.95, 9.94, 47.18], [3.95, 9.94, 45.11], [4.19, 7.38, 44.76], [6.66, 9.62, 42.2], [4.14, 10.09, 41.84], [3.89, 7.06, 39.77], [3.66, 9.62, 39.42], [4.43, 10.41, 36.85], [0.95, 9.94, 36.5], [3.96, 9.94, 34.42], [4.2, 7.39, 34.08], [6.66, 9.69, 31.51], [4.13, 10.14, 31.16], [7.01, 12.69, 56.28], [1.65, 10.5, 55.33], [3.9, 12.64, 52.88], [1.38, 13.11, 52.55], [1.14, 10.09, 50.46], [6.91, 12.65, 50.1], [1.68, 13.43, 47.54], [4.2, 12.97, 47.18], [1.2, 12.97, 45.11], [1.43, 10.41, 44.76], [3.91, 12.65, 42.2], [1.39, 13.11, 41.84], [1.14, 10.09, 39.77], [6.91, 12.65, 39.42], [1.68, 13.43, 36.85], [4.2, 12.97, 36.5], [1.2, 12.97, 34.42], [1.44, 10.42, 34.08], [3.87, 12.71, 31.5], [1.34, 13.16, 31.12], [4.26, 15.72, 56.28], [4.89, 13.53, 55.33], [7.15, 15.67, 52.88], [4.63, 16.14, 52.55], [4.38, 13.11, 50.46], [4.15, 15.68, 50.1], [4.92, 16.46, 47.54], [1.44, 16.0, 47.18], [4.44, 16.0, 45.11], [4.68, 13.44, 44.76], [7.15, 15.67, 42.2], [4.63, 16.14, 41.84], [4.38, 13.11, 39.77], [4.15, 15.68, 39.42], [4.92, 16.46, 36.85], [1.44, 16.0, 36.5], [4.44, 15.99, 34.42], [4.67, 13.44, 34.08], [7.13, 15.71, 31.53], [4.59, 16.18, 31.18]], "largest_force_eV_per_A": 0.045}, "notes_on_the_results": {"warnings": ["The joined cell has rearranged, moving an atom of Sn in SnSe by 4.6 Å, and another search could end elsewhere."]}, "run_times": ["structure search with the learned potential PET-MAD and D3 (216 atoms): 538 s on 16 vCPUs (AMD EPYC).", "r²SCAN+rVV10 potentials and edges of a bulk crystal in our DFT code, 2 runs (4 to 8 atoms): 6 to 10 s each on 16 vCPUs (AMD EPYC, Intel Xeon).", "HSE06 band edges of a bulk crystal in our DFT code, 2 runs (4 to 8 atoms): 8 to 9 s each on 16 vCPUs (AMD EPYC).", "r²SCAN+rVV10 relaxation of a slab in our DFT code (216 atoms): 551 s on 60 vCPUs (Intel Xeon).", "r²SCAN+rVV10 single point of a slab in our DFT code (216 atoms): 257 s on 60 vCPUs (Intel Xeon).", "r²SCAN+rVV10 relaxation of a slab in our DFT code, 2 runs (96 to 120 atoms): 129 to 283 s each on 16 vCPUs (Intel Xeon).", "r²SCAN+rVV10 single point of a slab in our DFT code, 2 runs (96 to 120 atoms): 146 to 187 s each on 16 vCPUs (Intel Xeon)."]}